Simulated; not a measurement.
{"series": "Core-level shifts of the host's atoms around a guest on a site of Te next to In on a site of Cd in zinc-blende CdTe", "what_changes": "the guest and the charge, and with them at times the shape or the kind of site", "about": "These values are gathered from the members' own records, and the series may have further members that aren't given here. A pair of members is compared in the methods that have both. The methods disagree on it if two put it in opposite orders, each by more than any stated margin, and it's otherwise too close to tell if one is within that margin. Signs are counted likewise. A percentage is null where the mean size is within the margin. Agreement between methods doesn't show that they're right.", "quantities": [{"quantity": "the Cd 3d shift of the defect's own Cd, or else of the one whose bonds it changes most, or if our count of bonds finds none, of the one within 5.5 Å that has the largest initial-state shift, against its own site in the perfect crystal (or, if it's on none, the mean of the sites), in eV", "methods_and_checks": ["Each is a ΔSCF shift in VASP, with a whole core hole, on r²SCAN's structure in a cell of 216 sites, and is positive for a higher binding energy. A small v is a vacancy. This method missed its lab check: r²SCAN's shifts of hosts' atoms were a mean 56% off those measured for the same bonds at surfaces, at interfaces and in films, mostly too large at charged defects and too small at neutral ones, and its shifts of guests were 89% off. That of Si–H in silicon had the wrong sign, and no metal's line was checked."], "members": [{"member": "As_Te–In_Cd(0)", "note": "The Cd is on or near a site of its own, 2.6 Å from the nearest part of the defect, and has 1 As at 2.62 Å and 3 Te at 2.87 to 2.88 Å.", "r²SCAN": -0.24, "HSE06": -0.24, "PBEsol": -0.2}, {"member": "Cl_Te–In_Cd(0)", "note": "The Cd is on or near a site of its own, 2.8 Å from the nearest part of the defect, and has 1 Cl at 2.75 Å and 3 Te at 2.80 to 2.82 Å.", "r²SCAN": 0.28, "HSE06": 0.31, "PBEsol": 0.25}], "agreement": {"margin": 0.1, "all methods": {"on_each_member's_sign": {"agree": 2, "disagree": 0}, "on_each_pair's_order": {"agree": 1, "disagree": 0}}, "HSE06 against r²SCAN": {"on_each_member's_sign": {"agree": 2, "disagree": 0}, "on_each_pair's_order": {"agree": 1, "disagree": 0}, "mean_difference": 0.015, "mean_absolute_difference_as_percent_of_the_mean_size": 5.8, "mean_absolute_difference_in_changes_between_members_as_percent_of_their_mean_size": 5.8}, "PBEsol against r²SCAN": {"on_each_member's_sign": {"agree": 2, "disagree": 0}, "on_each_pair's_order": {"agree": 1, "disagree": 0}, "mean_difference": 0.005, "mean_absolute_difference_as_percent_of_the_mean_size": 13.5, "mean_absolute_difference_in_changes_between_members_as_percent_of_their_mean_size": 13.5}}}]}